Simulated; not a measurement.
{"series": "Paramagnetic pairs with a vacancy of N in bulk hexagonal BN, at the charge -1", "what_changes": "its partner (a small v is a vacancy)", "about": "These values are gathered from the members' own records, and the series may have further members that aren't given here. A pair of members is compared in the methods that have both. The methods disagree on it if two put it in opposite orders, each by more than any stated margin, and it's otherwise too close to tell if one is within that margin. Signs are counted likewise. A percentage is null where the mean size is within the margin. Agreement between methods doesn't show that they're right.", "quantities": [{"quantity": "the principal hyperfine coupling of ¹¹B, for the shell and along the axis where it's largest in HSE06, in MHz", "methods_and_checks": ["These are calculated by DFT in VASP, in HSE06, a dielectric-dependent PBE0, r²SCAN and PBEsol, all at HSE06's static structure, with no spin–orbit coupling. Even in the hybrids, a small isotropic part can be off by tens of per cent or more for that reason, as each record's tests on radicals show. Each cell has one k-point. For the same spin density a coupling goes as 1/S. Against measured couplings, HSE06's median error in size was 7% for nuclei other than transition-metal guests' own, which passed our check, and 39% for those, which missed it: d³ and d⁵ ions were too small, and the d⁷ and d⁸ ions of Co, Ni and Cu too large."], "members": [{"member": "Be_B, S = 1/2", "HSE06": 47.1, "DD-PBE0": 47.2, "r²SCAN": 71.1, "PBEsol": 42.4}, {"member": "C_B, S = 1/2", "note": "never the lowest charge", "HSE06": -29.1, "DD-PBE0": -29.3, "r²SCAN": -31.6, "PBEsol": -22.0}, {"member": "H_i, S = 1/2", "HSE06": 55.2, "DD-PBE0": 55.6, "r²SCAN": 79.4, "PBEsol": 50.6}, {"member": "Mg_B, S = 1/2", "HSE06": 49.9, "DD-PBE0": 50.0, "r²SCAN": 70.7, "PBEsol": 45.9}, {"member": "Si_B, S = 1/2", "HSE06": 51.0, "DD-PBE0": 50.5, "r²SCAN": 65.4, "PBEsol": 67.9}, {"member": "v_B, S = 1/2", "HSE06": 23.7, "DD-PBE0": 23.6, "r²SCAN": 20.9, "PBEsol": 25.2}], "agreement": {"margin": 1.0, "all methods": {"on_each_member's_sign": {"agree": 6, "disagree": 0}, "on_each_pair's_order": {"agree": 11, "disagree": 3, "too_close_to_tell": 1}}, "DD-PBE0 against HSE06": {"on_each_member's_sign": {"agree": 6, "disagree": 0}, "on_each_pair's_order": {"agree": 14, "disagree": 0, "too_close_to_tell": 1}, "mean_difference": -0.0333, "mean_absolute_difference_as_percent_of_the_mean_size": 0.5, "mean_absolute_difference_in_changes_between_members_as_percent_of_their_mean_size": 1.1}, "r²SCAN against HSE06": {"on_each_member's_sign": {"agree": 6, "disagree": 0}, "on_each_pair's_order": {"agree": 12, "disagree": 2, "too_close_to_tell": 1}, "mean_difference": 13.0, "mean_absolute_difference_as_percent_of_the_mean_size": 34.6, "mean_absolute_difference_in_changes_between_members_as_percent_of_their_mean_size": 43.6}, "PBEsol against HSE06": {"on_each_member's_sign": {"agree": 6, "disagree": 0}, "on_each_pair's_order": {"agree": 14, "disagree": 1}, "mean_difference": 2.03, "mean_absolute_difference_as_percent_of_the_mean_size": 15.2, "mean_absolute_difference_in_changes_between_members_as_percent_of_their_mean_size": 29.4}}}, {"quantity": "the principal hyperfine coupling of ¹⁴N, for the shell and along the axis where it's largest in HSE06, in MHz", "methods_and_checks": ["These are calculated by DFT in VASP, in HSE06, a dielectric-dependent PBE0, r²SCAN and PBEsol, all at HSE06's static structure, with no spin–orbit coupling. Even in the hybrids, a small isotropic part can be off by tens of per cent or more for that reason, as each record's tests on radicals show. Each cell has one k-point. For the same spin density a coupling goes as 1/S. Against measured couplings, HSE06's median error in size was 7% for nuclei other than transition-metal guests' own, which passed our check, and 39% for those, which missed it: d³ and d⁵ ions were too small, and the d⁷ and d⁸ ions of Co, Ni and Cu too large."], "members": [{"member": "Be_B, S = 1/2", "HSE06": -3.45, "DD-PBE0": -3.48, "r²SCAN": -2.43, "PBEsol": -3.35}, {"member": "C_B, S = 1/2", "note": "never the lowest charge", "HSE06": -6.69, "DD-PBE0": -6.81, "r²SCAN": -2.43, "PBEsol": -6.63}, {"member": "H_i, S = 1/2", "HSE06": -3.39, "DD-PBE0": -3.43, "r²SCAN": -2.05, "PBEsol": -3.18}, {"member": "Mg_B, S = 1/2", "HSE06": 4.88, "DD-PBE0": 4.88, "r²SCAN": 5.02, "PBEsol": 4.73}, {"member": "Si_B, S = 1/2", "HSE06": 9.4, "DD-PBE0": 9.39, "r²SCAN": 11.9, "PBEsol": 10.7}, {"member": "v_B, S = 1/2", "HSE06": 155.0, "DD-PBE0": 156.0, "r²SCAN": 159.0, "PBEsol": 137.0}], "agreement": {"margin": 1.0, "all methods": {"on_each_member's_sign": {"agree": 6, "disagree": 0}, "on_each_pair's_order": {"agree": 12, "disagree": 0, "too_close_to_tell": 3}}, "DD-PBE0 against HSE06": {"on_each_member's_sign": {"agree": 6, "disagree": 0}, "on_each_pair's_order": {"agree": 14, "disagree": 0, "too_close_to_tell": 1}, "mean_difference": 0.133, "mean_absolute_difference_as_percent_of_the_mean_size": 0.7, "mean_absolute_difference_in_changes_between_members_as_percent_of_their_mean_size": 0.7}, "r²SCAN against HSE06": {"on_each_member's_sign": {"agree": 6, "disagree": 0}, "on_each_pair's_order": {"agree": 12, "disagree": 0, "too_close_to_tell": 3}, "mean_difference": 2.21, "mean_absolute_difference_as_percent_of_the_mean_size": 7.3, "mean_absolute_difference_in_changes_between_members_as_percent_of_their_mean_size": 3.6}, "PBEsol against HSE06": {"on_each_member's_sign": {"agree": 6, "disagree": 0}, "on_each_pair's_order": {"agree": 14, "disagree": 0, "too_close_to_tell": 1}, "mean_difference": -2.75, "mean_absolute_difference_as_percent_of_the_mean_size": 10.8, "mean_absolute_difference_in_changes_between_members_as_percent_of_their_mean_size": 11.4}}}]}